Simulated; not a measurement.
{"title": "Ordered monolayers of R–SiMe₂(NMe₂) (R = 1H,1H,2H,2H-perfluorodecyl) on hydroxylated wurtzite ZnO(0001), with 5.6 bridging OH per nm²", "method": "Plane-wave PAW DFT in VASP 6.6.1, at 0 K with no vibrations. rev-vdW-DF2 relaxed the structures, and r²SCAN+rVV10, optB88-vdW and BEEF-vdW are single points on those. The three vdW-DFs use VASP's recommended PAW datasets at 500 eV, and r²SCAN+rVV10 harder ones at 600 eV. The single points have real-space projectors, a dipole correction and on a metal a finer mesh of k-points than the relaxations. Smearing is Gaussian, of 0.15 eV on a metal and otherwise 0.03, and energies are extrapolated to none. At each density, rigid molecules with extended chains were packed from random starts, the learned potential PET-MAD-S with D3 relaxed and varied the best of those, and DFT relaxed the lowest few. The free molecule is the lowest of up to four conformers, with its chain extended.", "known_errors": "This kind of calculation missed our marks against measured monolayers, each of which was compared at its measured density, or else at the one with the lowest energy per molecule. For 33 layers the change of work function was off by 0.5 to 0.6 eV (69 to 87%, by the functional), mostly too negative, which is about as poor as guessing one value. Only 8 of those were measured from a clean face, and there rev-vdW-DF2 was off by 0.4 eV (56%). The tilts of 22 were off by 23° (109%), mostly too large. The thicknesses of 13 were off by 18%, and the densities of 18 by 19%, both mostly too small. The energies are unchecked. A second, harder search of 55 random layers found a packing over 0.1 eV lower for 3 of them, by up to 0.3 eV (16%). It moved their changes of work function, which depend strongly on the packing, by about 0.14 eV (12%) on average, and by up to 1.6 eV. Finer k-points moved 16 layers' energies by at most 0.02 eV (0.3% on average). The layer is a perfect crystal with at most three molecules in its cell, on a flat face. So small a cell can space the heads unevenly, which overstates a layer's crowding. A real layer has disordered chains, domains and pinholes, and may rebuild the face, as thiolates do on Cu, Ag and Au by binding adatoms. The search started from the stated form of the head, with acidic protons free to move, so another form may be lower. No barrier to forming the layer, or to its falling apart, was calculated. The energies leave out the entropy that a gas loses on binding, and any solvent, so they don't by themselves say which density forms. ", "face": {"name": "hydroxylated wurtzite ZnO(0001), with 5.6 bridging OH per nm²", "made": "The slab was cut from the bulk crystal, with 4 bilayers, of which the lowest 2 are held. It has one OH for every two top Zn, at places that were sought with the learned potential PET-MAD and ranked in r²SCAN+rVV10. Its back has H on half of the O, which fills its bands. It keeps the lattice constants of r²SCAN+rVV10, and was relaxed again in each layer's own cell.", "caveat": "The slab is undoped, so the field of the crystal's spontaneous polarisation isn't screened by carriers."}, "molecule": {"formula": "C₁₄H₁₆F₁₇NSi", "smiles": "CN(C)[Si](C)(C)CCC(F)(F)C(F)(F)C(F)(F)C(F)(F)C(F)(F)C(F)(F)C(F)(F)C(F)(F)F", "R": "1H,1H,2H,2H-perfluorodecyl"}, "equation": "O–H* + R–SiMe₂(NMe₂) → O–SiMe₂R* + HNMe₂", "notation": "* marks what is on the face, and a negative energy is downhill from the clean face and the gas. A tilt is from the face's normal, and the thickness runs from the clean face's highest atom to each molecule's highest, both other than H, and is averaged over the cell's molecules. The change of work function is that of the vacuum level over the face, against that under the slab. It leaves out band bending.", "layers": [{"molecules_per_nm²": 2.77, "area_per_molecule_Å²": 36.0, "molecules_in_the_cell": 1, "k_points": "3×3", "energy_of_the_equation_per_molecule_eV": {"rev-vdW-DF2": -1.51, "r²SCAN+rVV10": -1.74, "optB88-vdW": -2.08, "BEEF-vdW": -1.62}, "energy_per_area_in_rev-vdW-DF2_eV_per_nm²": -4.2, "change_of_work_function_eV": {"rev-vdW-DF2": 1.84, "r²SCAN+rVV10": 1.91, "optB88-vdW": 1.84, "BEEF-vdW": 1.86}, "tilt_of_each_tail_degrees": [41], "thickness_Å": 12.9, "gauche_bonds_within_the_cell's_tails": 0, "each_molecule's_bonds_to_the_face_Å": ["Si–O 1.65"], "packings_relaxed_with_the_potential": 74, "DFT's_other_packings_above_it_eV_per_molecule": [0.01, 0.14]}, {"molecules_per_nm²": 2.22, "area_per_molecule_Å²": 45.1, "molecules_in_the_cell": 2, "k_points": "1×3", "energy_of_the_equation_per_molecule_eV": {"rev-vdW-DF2": -1.43, "r²SCAN+rVV10": -1.68, "optB88-vdW": -1.95, "BEEF-vdW": -1.52}, "energy_per_area_in_rev-vdW-DF2_eV_per_nm²": -3.2, "change_of_work_function_eV": {"rev-vdW-DF2": 1.3, "r²SCAN+rVV10": 1.37, "optB88-vdW": 1.3, "BEEF-vdW": 1.32}, "tilt_of_each_tail_degrees": [50, 54], "thickness_Å": 11.1, "gauche_bonds_within_the_cell's_tails": 0, "each_molecule's_bonds_to_the_face_Å": ["Si–O 1.65", "Si–O 1.65"], "packings_relaxed_with_the_potential": 78, "DFT's_other_packings_above_it_eV_per_molecule": [0.05, 0.1]}], "between_the_densities": {"molecules_per_nm²_with_the_lowest_energy_per_molecule": {"rev-vdW-DF2": 2.77, "r²SCAN+rVV10": 2.77, "optB88-vdW": 2.77, "BEEF-vdW": 2.77}, "one_density_is_within_0.05_eV_of_the_lowest_in_every_method": true, "energy_of_each_added_molecule_eV": {"from 2.22 to 2.77 per nm²": {"rev-vdW-DF2": -1.8, "r²SCAN+rVV10": -2.0, "optB88-vdW": -2.6, "BEEF-vdW": -2.0}}, "note": "An added molecule's energy is a small difference between two layers, which magnifies their errors several times."}, "structure_of_one_layer": {"molecules_per_nm²": 2.77, "cell_Å": [[5.587, 3.226, 0.0], [0.0, 6.451, 0.0], [0.0, 0.0, 48.0]], "atoms_Å": ["O 0.86 1.58 1.96 held", "H 0.86 1.58 1.00 held", "O 3.67 6.42 2.00 held", "Zn 1.90 6.42 2.63 held", "Zn 4.48 4.81 2.59 held", "O 1.75 6.40 4.56 held", "O 4.61 4.81 4.59 held", "Zn 0.86 1.56 5.27 held", "Zn 3.64 6.43 5.17 held", "O 0.89 1.58 7.26", "O 3.59 6.42 7.15", "Zn 1.78 6.42 8.00", "Zn 4.56 4.80 7.75", "O 1.81 6.43 10.02", "O 4.54 4.80 9.70", "Zn 0.68 1.57 10.68", "Zn 3.72 6.43 10.42", "O 5.12 6.44 11.96", "O 0.86 4.80 1.96 held", "H 0.86 4.80 1.00 held", "O 3.67 3.20 2.00 held", "Zn 1.90 3.19 2.63 held", "Zn 4.48 8.04 2.59 held", "O 1.75 3.18 4.56 held", "O 4.61 8.04 4.59 held", "Zn 0.86 4.79 5.27 held", "Zn 3.64 3.20 5.17 held", "O 0.89 4.80 7.26", "O 3.57 3.19 7.16", "Zn 1.77 3.19 8.03", "Zn 4.56 8.03 7.74", "O 1.77 3.20 10.11", "O 4.55 8.04 9.69", "Zn 0.69 4.83 10.69", "Zn 3.71 3.19 10.42", "O 5.34 3.19 11.80", "H 5.19 3.10 12.76", "Si 4.53 6.26 13.49", "C 4.11 7.91 14.31", "C 2.96 5.21 13.44", "C 5.84 5.43 14.59", "C 5.30 4.87 15.91", "C 6.36 4.08 16.66", "F 7.39 4.91 17.06", "F 6.92 3.13 15.81", "C 5.84 3.32 17.92", "F 4.72 2.61 17.56", "F 5.46 4.27 18.84", "C 6.85 2.32 18.57", "F 7.12 1.33 17.65", "F 8.01 2.98 18.84", "C 6.35 1.61 19.88", "F 5.29 0.81 19.53", "F 5.92 2.54 20.77", "C 7.45 0.73 20.58", "F 8.00 -0.12 19.66", "F 8.42 1.57 21.05", "C 6.93 -0.13 21.80", "F 5.89 -0.91 21.39", "F 6.49 0.73 22.77", "C 8.02 -1.07 22.42", "F 8.37 -2.01 21.50", "F 9.13 -0.34 22.75", "C 7.57 -1.83 23.71", "F 8.56 -2.68 24.07", "F 6.45 -2.55 23.49", "F 7.35 -0.97 24.73", "H 3.38 8.49 13.72", "H 5.02 8.51 14.46", "H 3.67 7.75 15.30", "H 3.11 4.30 12.84", "H 2.14 5.78 12.99", "H 2.63 4.90 14.44", "H 6.65 6.16 14.78", "H 6.30 4.61 14.00", "H 4.44 4.20 15.74", "H 4.95 5.68 16.58"]}, "run_times": ["rev-vdW-DF2 relaxation of a molecule in VASP, with the learned potential PET-MAD-S choosing the steps, 4 runs (49 atoms): 867 to 4,683 s each on 32 vCPUs (AMD EPYC).", "single points of a molecule in VASP, in rev-vdW-DF2, optB88-vdW, BEEF-vdW (49 atoms): 1,238 s on 32 vCPUs (AMD EPYC).", "single points of a molecule in VASP, in r²SCAN+rVV10 (49 atoms): 1,118 s on 32 vCPUs (AMD EPYC).", "rev-vdW-DF2 relaxation of a molecule in VASP, with the learned potential PET-MAD-S choosing the steps (10 atoms): 458 s on 8 vCPUs (AMD EPYC).", "single points of a molecule in VASP, in rev-vdW-DF2, optB88-vdW, BEEF-vdW (10 atoms): 708 s on 8 vCPUs (AMD EPYC).", "single points of a molecule in VASP, in r²SCAN+rVV10 (10 atoms): 599 s on 8 vCPUs (AMD EPYC).", "search over packings with the learned potential PET-MAD-S and D3 (77 atoms): 433 s on 16 vCPUs (AMD EPYC).", "rev-vdW-DF2 relaxation in VASP, with the learned potential PET-MAD-S choosing the steps, 10 runs (77 to 173 atoms): 564 to 6,596 s each on 32 vCPUs (AMD EPYC, Intel Xeon).", "rev-vdW-DF2 relaxation in VASP, with the learned potential PET-MAD-S choosing the steps, 3 runs (38 atoms): 414 to 567 s each on 16 vCPUs (AMD EPYC).", "single points in VASP, in rev-vdW-DF2, optB88-vdW, BEEF-vdW, 3 runs (77 to 173 atoms): 1,233 to 4,477 s each on 32 vCPUs (AMD EPYC, Intel Xeon).", "single points in VASP, in r²SCAN+rVV10, 4 runs (38 to 173 atoms): 751 to 5,518 s each on 32 vCPUs (AMD EPYC, Intel Xeon).", "single points in VASP, in rev-vdW-DF2, with spin, 2 runs (77 to 173 atoms): 705 to 2,108 s each on 32 vCPUs (AMD EPYC).", "single points in VASP, in rev-vdW-DF2, optB88-vdW, BEEF-vdW (38 atoms): 913 s on 16 vCPUs (Intel Xeon).", "search over packings with the learned potential PET-MAD-S and D3 (173 atoms): 1,765 s on 32 vCPUs (Intel Xeon)."]}